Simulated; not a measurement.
{"material": "amorphous Si₆₃Y₂₄La₁₃ oxynitride with 38% N", "family": "silicate, aluminate and oxynitride glasses", "design": {"Al": 0, "Mg": 0, "Sr": 0, "La": 13, "Y": 24, "Sc": 0, "Ta": 0, "Ti": 0, "nitrogen": 38}, "nominal_atomic_percent": {"Si": 24.95, "Y": 9.5, "La": 5.15, "O": 37.45, "N": 22.95}, "method": "One small cell of this glass, which a learned potential quenched from the melt. r²SCAN in the DFT code relaxed the atoms without spin, in a cell whose volume the potential had set, and HSE06 was run on the result. A gap lies between a cell's highest filled and lowest empty levels at Γ, so tail and defect states count. The formation energy is from the elements' crystals and O₂ and N₂ molecules, with no correction. The quench is many orders of magnitude faster than any real melt's, and the glass has no hydrogen or pores, so a deposited film may be denser or lighter. This composition may crystallise, unmix or lose nitrogen when it is really melted.", "check_against_measurements": "None of these values has been checked against measurements.", "atoms_in_the_cell": {"La": 4, "N": 18, "O": 29, "Si": 19, "Y": 8}, "shows_crystalline_order": false, "formation_energy_ev_per_atom": -2.487, "r2scan_gap_ev": 3.665, "hse06_gap_ev": 4.594, "relaxation": {"converged": true, "steps": 7, "energy_change_ev": -0.165, "largest_force_left_ev_per_angstrom": 0.057}, "structure_from_the_learned_potential": {"cubic_cell_side_angstrom": 10.125, "positions_angstrom": {"La": [[5.434, 3.29, 3.654], [2.718, 9.817, 5.351], [4.513, 9.614, 0.999], [2.735, 3.07, 0.496]], "N": [[9.232, 2.476, 3.078], [8.441, 7.85, 1.008], [2.204, 9.157, 0.058], [3.712, 7.199, 1.184], [7.594, 5.907, 9.148], [3.592, 4.728, 5.62], [7.616, 7.321, 6.584], [4.397, 4.281, 1.576], [9.936, 4.811, 4.581], [0.884, 6.22, 6.8], [1.886, 3.101, 3.92], [6.288, 6.159, 1.311], [6.438, 8.68, 9.76], [7.948, 2.77, 5.445], [3.783, 6.717, 7.608], [1.151, 3.337, 6.591], [9.172, 1.994, 7.839], [8.446, 0.5, 1.28]], "O": [[0.85, 3.577, 9.209], [1.694, 6.528, 9.323], [9.22, 9.95, 6.364], [3.566, 2.037, 5.915], [8.544, 3.466, 0.536], [6.868, 0.395, 7.5], [4.779, 6.08, 3.555], [0.912, 7.215, 1.447], [4.473, 1.638, 9.948], [7.435, 4.703, 3.604], [2.16, 5.799, 3.607], [6.773, 3.086, 8.096], [3.803, 9.866, 7.972], [1.646, 8.594, 7.546], [3.088, 7.616, 5.066], [4.159, 3.936, 8.271], [1.617, 1.121, 8.312], [0.774, 4.463, 1.862], [6.344, 1.045, 4.059], [8.921, 9.595, 8.97], [0.688, 0.489, 3.944], [8.764, 4.657, 7.106], [5.991, 5.284, 6.907], [1.374, 1.494, 1.673], [9.054, 8.451, 3.893], [5.102, 9.424, 5.535], [6.07, 8.737, 3.061], [3.969, 0.165, 3.325], [6.683, 2.555, 1.831]], "Si": [[2.283, 9.741, 8.62], [1.123, 4.615, 3.41], [5.406, 9.86, 4.006], [2.564, 3.276, 5.558], [8.495, 0.41, 7.714], [7.091, 7.111, 0.163], [7.983, 9.351, 0.206], [0.244, 4.791, 6.275], [4.351, 5.171, 7.209], [2.107, 6.922, 7.736], [2.214, 7.477, 0.513], [7.429, 5.92, 7.459], [0.841, 1.924, 3.122], [0.671, 2.47, 8.032], [3.426, 6.149, 4.539], [8.272, 2.197, 1.561], [8.048, 3.05, 7.095], [4.652, 5.955, 1.809], [8.6, 3.736, 4.208]], "Y": [[0.122, 9.15, 1.975], [9.605, 7.856, 5.959], [6.334, 4.013, 0.112], [8.45, 0.624, 4.447], [4.951, 1.784, 7.835], [9.9, 5.312, 0.141], [5.669, 8.434, 7.405], [7.388, 7.012, 3.165]]}}, "structure_relaxed_by_dft": {"cubic_cell_side_angstrom": 10.125, "positions_angstrom": {"La": [[5.452, 3.36, 3.611], [2.716, 9.818, 5.386], [4.573, 9.566, 0.994], [2.754, 3.033, 0.488]], "N": [[9.237, 2.488, 3.057], [8.454, 7.849, 1.02], [2.214, 9.167, 0.061], [3.732, 7.205, 1.159], [7.61, 5.903, 9.142], [3.568, 4.742, 5.62], [7.67, 7.315, 6.579], [4.413, 4.287, 1.576], [9.943, 4.829, 4.583], [0.863, 6.2, 6.832], [1.877, 3.111, 3.906], [6.296, 6.17, 1.319], [6.451, 8.646, 9.743], [8.004, 2.757, 5.437], [3.759, 6.707, 7.643], [1.131, 3.322, 6.583], [9.151, 1.976, 7.886], [8.419, 0.5, 1.279]], "O": [[0.867, 3.559, 9.196], [1.656, 6.555, 9.363], [9.18, 9.958, 6.345], [3.53, 2.032, 5.92], [8.548, 3.447, 0.501], [6.863, 0.391, 7.52], [4.768, 6.091, 3.557], [0.965, 7.276, 1.536], [4.506, 1.639, 9.937], [7.469, 4.715, 3.595], [2.173, 5.79, 3.559], [6.757, 3.112, 8.042], [3.788, 9.868, 7.943], [1.626, 8.576, 7.552], [3.027, 7.618, 5.033], [4.15, 3.922, 8.255], [1.611, 1.105, 8.288], [0.742, 4.473, 1.848], [6.287, 1.095, 4.138], [8.915, 9.568, 8.968], [0.696, 0.505, 3.99], [8.758, 4.635, 7.097], [5.97, 5.375, 6.932], [1.341, 1.451, 1.693], [9.084, 8.476, 3.867], [5.082, 9.399, 5.553], [6.149, 8.805, 3.105], [3.961, 0.124, 3.341], [6.694, 2.547, 1.819]], "Si": [[2.282, 9.728, 8.617], [1.118, 4.619, 3.395], [5.395, 9.883, 4.038], [2.548, 3.276, 5.551], [8.485, 0.387, 7.719], [7.12, 7.098, 0.169], [7.984, 9.34, 0.212], [0.23, 4.784, 6.282], [4.332, 5.172, 7.216], [2.079, 6.906, 7.773], [2.215, 7.495, 0.54], [7.462, 5.915, 7.451], [0.836, 1.911, 3.14], [0.661, 2.449, 8.025], [3.406, 6.151, 4.526], [8.282, 2.196, 1.546], [8.052, 3.026, 7.09], [4.657, 5.963, 1.807], [8.618, 3.734, 4.196]], "Y": [[0.163, 9.193, 1.964], [9.639, 7.883, 5.938], [6.318, 4.016, 0.101], [8.41, 0.615, 4.394], [4.956, 1.777, 7.829], [9.861, 5.243, 0.098], [5.664, 8.398, 7.43], [7.436, 7.055, 3.154]]}}, "run_times": ["a learned potential's quench at 7 K/ps in LAMMPS, 4 melts to a run, 4 runs (399 atoms): 3,018 to 4,270 s each on 4 vCPUs (AMD EPYC).", "a learned potential's quench of 6 small cells in LAMMPS (78 atoms): 240 s on 4 vCPUs (AMD EPYC).", "r²SCAN relaxation, 6 runs (78 to 81 atoms): 42 to 79 s each on 16 vCPUs (Intel Xeon).", "r²SCAN single point, 6 runs (78 to 81 atoms): 8 to 19 s each on 16 vCPUs (Intel Xeon).", "HSE06 single point, 6 runs (78 to 81 atoms): 20 to 37 s each on 16 vCPUs (Intel Xeon)."]}